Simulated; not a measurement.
{"title": "Os dissolved in NbO-type WN", "series": ["Guests in NbO-type WN, between the sites", "Guests in NbO-type WN, on the N site", "Guests in NbO-type WN, on the W site", "Os in conducting nitrides, between the sites", "Os in conducting nitrides, on a metal's site", "Os in conducting nitrides, on a non-metal's site"], "method": "Plane-wave PAW DFT in our DFT code, in a neutral periodic cell of the ideal crystal, of fixed size, at 0 K, with no zero-point energy or spin–orbit coupling. The learned potential PET-OMat-S 1.0 proposed starting structures, and gives none of the values. r²SCAN relaxed them with quicker settings: a 2×2×2 k-mesh, a smearing of 0.2 eV, coarser grids, larger cores for a host's late metals, and plane waves that fade out around 390 eV. r²SCAN's energies are single points at those structures, on a 6×6×6 mesh (interpolated from a coarser one) with that cutoff at 570 eV and a search for lower electronic and magnetic states, and are extrapolated from a smearing of 0.1 eV to none. PBEsol, RPBE and optB86b-vdW gave single points on the coarse mesh, with spin only where r²SCAN has moments and with those structures stretched to each one's own lattice, and take r²SCAN's correction for the mesh.", "definitions": "A solution energy is that of putting one guest atom in the crystal, and is positive where that costs energy. The guest comes from hexagonal close-packed Os. A removed host atom goes to a reservoir at either of two limits. Each is where the host meets that pure element (body-centred cubic W; N₂ gas) or, if that comes first, where the other element's vacancies cost nothing. Each method has its own limits, which are named as in r²SCAN. These are outer bounds, which ignore antisites, the host's other compounds and any that the guest would form. A relaxation volume is by how much the defect would swell a free crystal, from the cell's pressure. The strain energy is roughly what that swelling would take off the solution energy, and hasn't been taken off. A route's highest saddle includes the making of any vacancy, and so is its activation energy in equilibrium, along its easiest direction. Routes and sites that aren't listed aren't compared, and may be lower.", "known_errors": "These solution energies haven't been checked against measurements. Interstitials' barriers in compounds haven't been checked against measurements. In tests, a final mesh 1.6 times as dense moved 9 solution energies by 0.03 eV on average (0.9% of their size, and 0.06 eV at most). Cells of twice the size moved 15 solution energies by 0.05 eV on average (1.4% of their size, and 0.19 eV at most). VASP in our DFT code's place moved 9 solution energies by 0.01 eV on average (0.3% of their size, and 0.03 eV at most).", "doubts": ["Some of these results are doubtful; see the notes after them."], "host": {"name": "NbO-type WN", "structure": "NbO type, which is rock salt with ordered vacancies on a quarter of both sites", "space_group": "Pm-3m (221)", "r²SCAN lattice constants, Å": [4.101, 4.101, 4.101], "r²SCAN bulk modulus, GPa": 371, "supercell": "96 sites, at least 11.6 Å from their images", "formation energy, eV per atom": {"r²SCAN": -0.48, "PBEsol": -0.55, "RPBE": -0.24, "optB86b-vdW": -0.54}, "r²SCAN mean Bader charges, e": {"W": 1.51, "N": -1.51}, "r²SCAN chemical potentials, in eV from the pure elements'": {"W-rich": {"W": 0.0, "N": -0.96}, "N-rich": {"W": -0.96, "N": 0.0}}}, "sites": {"on the W site": {"agreement": "r²SCAN, PBEsol, RPBE and optB86b-vdW put its value against pure W from 1.69 to 1.75 eV, a spread of 4% of r²SCAN's value.", "in r²SCAN": {"guest's nearest atoms' distances, Å": {"N": [2.0, 2.04, 2.04, 2.08]}, "guest's Bader charge, e": 0.73, "guest's Bader volume, Å³": 14.1, "guest's moment, μB": 0.0, "relaxation volume, Å³": -1.2, "those distances in the perfect crystal, Å": {"N": [2.05, 2.05, 2.05, 2.05]}, "guest's distance from the site, Å": 0.04, "largest move of a host atom, Å": 0.07, "strain energy of the fixed cell, eV": 0.0, "atoms around the guest (x y z from it, Å)": "N 2.00 0.00 0.00; N -0.04 0.00 2.04; N -0.04 0.00 -2.04; N -2.08 0.00 0.00; W -2.10 2.00 0.00; W -2.10 -2.00 0.00; W 2.02 2.09 0.00; W 2.02 -2.10 0.00; W -0.04 -2.05 2.06; W -0.04 -2.05 -2.06; W -0.04 2.05 -2.06; W -0.04 2.05 2.06"}}, "on the N site": {"agreement": "r²SCAN, PBEsol, RPBE and optB86b-vdW put its value against pure N from 2.97 to 3.48 eV, a spread of 15% of r²SCAN's value.", "in r²SCAN": {"guest's nearest atoms' distances, Å": {"N": [2.1, 2.1, 2.1, 2.1, 2.23]}, "guest's Bader charge, e": 0.43, "guest's Bader volume, Å³": 14.2, "guest's moment, μB": 0.0, "relaxation volume, Å³": 7.2, "those distances in the perfect crystal, Å": {"W": [2.05, 2.05, 2.05, 2.05]}, "guest's distance from the site, Å": 1.68, "largest move of a host atom, Å": 0.18, "strain energy of the fixed cell, eV": 0.05, "atoms around the guest (x y z from it, Å)": "N 0.00 -2.07 -0.36; N 2.07 0.00 -0.36; N -2.07 0.00 -0.36; N 0.00 2.07 -0.36; N 0.00 0.00 -2.23; W 0.00 -2.15 1.75; W 2.15 0.00 1.75; W -2.16 0.00 1.75; W 0.00 2.16 1.75; W 2.08 -2.08 -0.36; W -2.09 -2.08 -0.36; W 2.08 2.09 -0.36; W -2.09 2.09 -0.36; W 0.00 -2.11 -2.50; W 2.11 0.00 -2.50; W 0.00 2.11 -2.50; W -2.11 0.00 -2.50"}}, "added, as an interstitial": {"in r²SCAN": {"form": "The guest is on a site of W, 0.01 Å from its centre. An atom of W (2.7 Å from the guest) lies off the sites, 2.08 Å from an atom of N.", "guest's nearest atoms' distances, Å": {"N": [2.04, 2.04, 2.11, 2.11]}, "guest's Bader charge, e": 0.58, "guest's Bader volume, Å³": 14.1, "guest's moment, μB": 0.0, "relaxation volume, Å³": 7.4, "atoms around the guest (x y z from it, Å)": "N -2.04 0.00 0.00; N 0.00 2.04 0.00; N -0.17 -2.10 0.02; N 2.10 0.17 0.02; W 1.89 -1.89 -0.11; W 0.00 2.06 2.04; W -2.06 0.00 2.04; W 0.01 2.06 -2.05; W -2.06 -0.01 -2.05; W -0.02 -2.07 -2.06; W 2.07 0.02 -2.06; W 2.07 0.04 2.07; W -0.05 -2.07 2.08", "strain energy of the fixed cell, eV": 0.06}}}, "compared": {"W-rich": {"lowest of these sites": {"r²SCAN": "W site", "PBEsol": "W site", "RPBE": "W site", "optB86b-vdW": "W site"}, "each route's highest saddle over the guest on its lowest site, eV": {"as an interstitial": {"r²SCAN": 5.75, "PBEsol": 5.66, "RPBE": 5.72, "optB86b-vdW": 5.5}}}, "N-rich": {"lowest of these sites": {"r²SCAN": "W site", "PBEsol": "W site", "RPBE": "W site", "optB86b-vdW": "W site"}, "each route's highest saddle over the guest on its lowest site, eV": {"as an interstitial": {"r²SCAN": 6.71, "PBEsol": 6.75, "RPBE": 6.2, "optB86b-vdW": 6.58}}}}, "notes_on_the_results": {"doubts": ["With the quicker settings r²SCAN also found a structure 0.13 eV under the lowest interstitial, in which the defect has come apart or disordered the host. It isn't counted.", "The route as an interstitial has doubts, which its own record lists."]}, "run_times": ["r²SCAN relaxation of the perfect supercell, in our DFT code (96 atoms): 46 s on 16 vCPUs (AMD EPYC).", "r²SCAN single points at the full cutoff, on the fine mesh with a search for lower electronic states, and on the coarse mesh, in our DFT code (96 atoms): 2,065 s on 16 vCPUs (Intel Xeon).", "single points in PBEsol, RPBE, optB86b-vdW, in our DFT code (96 atoms): 148 s on 8 vCPUs (AMD EPYC).", "relaxations of a reference crystal or molecule in each functional, in our DFT code, 8 runs (1 to 6 atoms): 7 to 32 s each on 8 vCPUs (AMD EPYC).", "a search for single sites' forms with the learned potential PET-OMat-S 1.0, which only proposes structures, 2 runs (96 atoms): 48 to 98 s each on 4 vCPUs (AMD EPYC).", "r²SCAN relaxations of one site, in our DFT code, 2 runs (96 atoms): 170 to 959 s each on 8 vCPUs (AMD EPYC 9755, Intel Xeon 6975P-C).", "r²SCAN single points at the full cutoff, on the fine mesh with a search for lower electronic states, and on the coarse mesh, in our DFT code, 7 runs (96 to 97 atoms): 24 to 44 s each on one H100.", "single points in PBEsol, RPBE, optB86b-vdW, in our DFT code, 3 runs (96 to 97 atoms): 12 to 88 s each on one H100.", "a search for forms and paths with the learned potential PET-OMat-S 1.0, which only proposes structures, 2 runs (97 atoms): 1,694 to 1,955 s each on 8 vCPUs (Intel Xeon).", "a stretch of the search for the lowest path, which is many r²SCAN relaxations and elastic bands, in our DFT code, 2 runs (97 atoms): 306 to 797 s each on one H100.", "a search for forms and paths with the learned potential PET-MAD-S 1.6, which only proposes structures (97 atoms): 4,567 s on 8 vCPUs (Intel Xeon)."]}